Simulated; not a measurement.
{"reaction": "Nb((CH3)3CN)(N(CH3)2)3 + Zn(C2H5)2 → Nb((CH3)3CN)(N(CH3)2)2(C2H5) + Zn(N(CH3)2)(C2H5)", "what": "Exchange of ligands in the gas: N(CH3)2 on Nb changes places with C2H5 on the Zn of Zn(C2H5)2.", "abbreviations": {"(CH3)3CN": "tert-butylimido, bound by N"}, "about": "One reaction of two uncharged molecules in the gas. The first is a precursor for atomic layer or chemical vapour deposition, a fragment of one or the product of its earlier exchanges, and the other a co-reactant, etchant, by-product or radical that it may meet. Such reactions run where doses overlap, and are only analogues of those on a surface. The reaction was listed by rule, so the same pair may react faster in another way, and its molecules may never have been made. Each is taken as a monomer, though some, such as BH3 and many of Al's, dimerise. Formulas show which atoms are joined, and no multiple bonds.", "method": {"program": "PySCF 2.15.1, in Gaussian basis sets with density fitting. Elements beyond Kr have scalar-relativistic core potentials, and lighter ones no relativity.", "search": "The learned potential OrbMol-v2 searched each molecule's shapes, conformers and spins. It sought the path from random guesses with the bonds half made, and by drawing the free molecules together, and followed each saddle down on both sides. Isomers of one complex are taken to interconvert freely.", "structures": "The lowest few forms of each molecule and the lowest path's saddles were relaxed in ωB97X-D3(BJ), in def2-TZVP with def2-SVP on C and H. So were that path's intermediates, and the reactants' complex and the deepest one where the potential binds them by over 34 kJ/mol, in one whole spin. That functional also gave the harmonic vibrations (by finite differences), the dipoles, the Mayer bond orders and the Hirshfeld charges, whose free atoms are spherical, spin-restricted Hartree–Fock ones.", "energies": "Single points on those structures in def2-TZVPD, with no counterpoise correction. ωB97M-V is the main method, and each molecule has the spin that is lowest in it. Open shells are unrestricted, and so is a singlet saddle, pair's complex or molecule with a partly filled d shell, where ωB97X-D3(BJ) finds that lower. Those states were tested for stability only in that functional, from which the others start. The d⁰ molecules of Cr, Ru and Os were tested too, unless a doubt says otherwise, but are taken as open shells only where all four functionals prefer that by 8 kJ/mol or more, since exact exchange favours it. Other singlet molecules are restricted and untested. r²SCAN has no exact exchange, and usually puts barriers too low. Spin–orbit coupling is left out, but for the levels of free O, OH and halogen atoms, which are from separate first-order PBE0 runs in our DFT code.", "thermal_terms": "Ideal gases at 1 bar, of rigid rotors with unscaled harmonic vibrations, each in one conformer. The entropy of modes under about 100 cm⁻¹ is damped by Grimme's formula. All the methods share these terms."}, "known_errors": ["Against measurements on small molecules, ωB97M-V missed three of our five marks. Its reaction enthalpies are off by 7 kJ/mol on average (8%) in 27 cases with no transition metal, which passed, and by 20 (24%) in 14 with one, which missed. Its 16 rates of abstraction are off threefold on average, which passed. Its 12 other rates are off twentyfold, and their changes between like cases by 106%, which missed. The worst are its only two of transition metals: Ti(NMe2)4 with NH3 is ten million times too slow, for no known reason, and Fe(CO)4 with H2, which changes spin, 20,000 times too fast. Its 20 activation energies are off by 7 kJ/mol (42%), which missed. In that order CCSD(T), which lacks that Ti case, is off by 6%, 16%, elevenfold, eightfold and 21%. Four more cases have no calculated rate. Nearly all the rates are of silanes and germanes, and none is of Mo, W, Ru, Rh or Ir, nor of an exchange between centres, a silylation, an addition to an oxo or a transfer of O.", "In 47 random cases with a rate, most of them small, a separate search from other random starts gave one over ten times higher in 1 (2%), by 300,000 times, and over ten times lower in 2.", "DFT refines only the potential's lowest saddle for a stage, unless that fails. "], "molecules": {"Nb((CH3)3CN)(N(CH3)2)3": {"spin": "singlet", "reacting_bonds": ["Nb–N 2.00 Å, order 0.85"], "charges_e": ["Nb +0.78"], "dipole_D": 0.88, "symmetry_number": 3}, "Zn(C2H5)2": {"spin": "singlet", "reacting_bonds": ["Zn–C 1.96 Å, order 0.97"], "charges_e": ["Zn +0.48"], "dipole_D": 0.13, "symmetry_number": 2}, "Nb((CH3)3CN)(N(CH3)2)2(C2H5)": {"spin": "singlet", "reacting_bonds": ["Nb–C 2.18 Å, order 0.98"], "charges_e": ["Nb +0.76"], "dipole_D": 1.63, "symmetry_number": 1}, "Zn(N(CH3)2)(C2H5)": {"spin": "singlet", "reacting_bonds": ["Zn–N 1.82 Å, order 0.98"], "charges_e": ["Zn +0.50"], "dipole_D": 0.35, "symmetry_number": 1}}, "reaction_enthalpy_at_298_K_kJ_mol": {"ωB97M-V": 60.7, "PW6B95-D3(BJ)": 64.6, "PBE0-D3(BJ)": 61.2, "r²SCAN-D4": 61.4, "range": "3.9 kJ/mol, 6% of their mean size", "signs": "agree"}, "of_which_zero_point_kJ_mol": -2.1, "reaction_entropy_at_298_K_J_mol_K": 28.8, "ωB97M-V_reaction_free_energy_at_1_bar_kJ_mol": {"100 °C": 50.2, "200 °C": 47.8, "300 °C": 45.4, "400 °C": 43.0}, "paths": [{"whole_spin": "singlet", "tries": 112, "path": "The lowest found, which DFT didn't confirm whole, so it has no rate. A lower one may exist.", "stages": [{"no_saddle_in_DFT": "The potential has one between the reactants' complex and the products' complex. Its run crashed, or ran out of time or memory."}], "lowest_complexes_found": [{"what": "the reactants' complex", "enthalpy_over_the_free_reactants_at_298_K_kJ_mol": {"ωB97M-V": -51.3, "PW6B95-D3(BJ)": -49.5, "PBE0-D3(BJ)": -45.5, "r²SCAN-D4": -47.9, "range": "5.8 kJ/mol, 12% of their mean size", "signs": "agree"}, "entropy_at_298_K_J_mol_K": -207.2, "parting": ["Nb–N 2.03 Å, order 0.73", "Zn–C 2.00 Å, order 1.01"], "forming": ["Nb–C 3.78 Å, order 0.00", "Zn–N 2.42 Å, order 0.11"], "charge_on_the_first_reactants_atoms_e": 0.23}]}], "run_times": ["search over shapes, conformers and spins, with the learned potential OrbMol-v2, 2 runs (40 to 42 atoms): 171 to 233 s each on 16 vCPUs (AMD EPYC, Intel Xeon).", "ωB97X-D3(BJ) relaxations and vibrations, and single points in four functionals, in PySCF (42 atoms): 8,097 s on 32 vCPUs (AMD EPYC).", "search over shapes, conformers and spins, with the learned potential OrbMol-v2, 2 runs (15 to 17 atoms): 30 to 48 s each on 4 vCPUs (AMD EPYC).", "ωB97X-D3(BJ) relaxations and vibrations, and single points in four functionals, in PySCF, 2 runs (15 to 17 atoms): 303 to 546 s each on 8 vCPUs (AMD EPYC).", "ωB97X-D3(BJ) relaxations and vibrations, and single points in four functionals, in PySCF (40 atoms): 5,997 s on 16 vCPUs (AMD EPYC).", "search for a reaction's path, with the learned potential OrbMol-v2 (57 atoms): 7,107 s on 16 vCPUs (AMD EPYC).", "a saddle search in PySCF, with no result as it passed its time limit: 60,004 s on 32 vCPUs (AMD EPYC).", "a saddle search in PySCF, with no result as it passed its time limit: 60,004 s on 60 vCPUs (AMD EPYC).", "ωB97X-D3(BJ) relaxation of a complex, its vibrations, and single points in four functionals, in PySCF (57 atoms): 32,505 s on 32 vCPUs (AMD EPYC)."]}